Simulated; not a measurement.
{"series": "Cr at the Σ3 (112)[1-10] symmetric tilt boundary of fcc metals", "what_changes": "the host", "about": "These values are gathered from the members' own records, and the series may have further members that aren't given here. A pair of members is compared in the methods that have both. The methods disagree on it if two put it in opposite orders, each by more than any stated margin, and it's otherwise too close to tell if one is within that margin. Signs are counted likewise. A percentage is null where the mean size is within the margin. Agreement between methods doesn't show that they're right.", "quantities": [{"quantity": "segregation energy, in eV: the guest's lowest form at the boundary less its lowest in the bulk, so negative where it's bound", "methods_and_checks": ["r²SCAN relaxations, from a learned potential's search, with the other methods as single points on those structures, scaled to their own lattices. They're at 0 K, with one guest in a small periodic cell. In our tests on 14 cases in metals, twice the area moved the lowest segregation energy by 0.04 eV on average (6% of the mean size, and at most 0.20 eV), and the change in the work of separation by 0.05 eV on average (5% of the mean size, and at most 0.39 eV). Harder searches on other potentials found a form over 0.05 eV lower, in the bulk or at the boundary, in none of 40 random cases, and on the faces in 1 of 40. This sort missed its lab check, of segregation energies in metals. Differences between guests' enthalpies in one metal were off by 0.43 eV, or 139% of their measured size. The median of three of our higher-energy boundaries stood for a polycrystal. Ours is the lowest site's energy at 0 K, while a measurement is made hot, and averages over many sites."], "members": [{"member": "Cu", "r²SCAN": -0.18, "PBEsol": -0.09, "RPBE": -0.11}, {"member": "Rh", "r²SCAN": -0.03, "PBEsol": -0.04, "RPBE": -0.03}], "agreement": {"margin": 0.05, "PBEsol against r²SCAN": {"on_each_member's_sign": {"agree": 1, "disagree": 0, "too_close_to_tell": 1}, "on_each_pair's_order": {"agree": 0, "disagree": 0, "too_close_to_tell": 1}, "mean_difference": 0.04, "mean_absolute_difference_as_percent_of_the_mean_size": 47.6, "mean_absolute_difference_in_changes_between_members_as_percent_of_their_mean_size": 66.7}, "RPBE against r²SCAN": {"on_each_member's_sign": {"agree": 1, "disagree": 0, "too_close_to_tell": 1}, "on_each_pair's_order": {"agree": 1, "disagree": 0}, "mean_difference": 0.035, "mean_absolute_difference_as_percent_of_the_mean_size": 33.3, "mean_absolute_difference_in_changes_between_members_as_percent_of_their_mean_size": 46.7}}}, {"quantity": "change in the ideal work of separation, in eV for each guest, when the boundary is parted into two free faces, with the guest in its lowest form on or just under either face", "methods_and_checks": ["r²SCAN relaxations, from a learned potential's search, with the other methods as single points on those structures, scaled to their own lattices. They're at 0 K, with one guest in a small periodic cell. In our tests on 14 cases in metals, twice the area moved the lowest segregation energy by 0.04 eV on average (6% of the mean size, and at most 0.20 eV), and the change in the work of separation by 0.05 eV on average (5% of the mean size, and at most 0.39 eV). Harder searches on other potentials found a form over 0.05 eV lower, in the bulk or at the boundary, in none of 40 random cases, and on the faces in 1 of 40. This sort passed its lab check, of the sign of a guest's effect on cohesion in metals. Most of those measurements are loose, and the size of the change is unchecked."], "members": [{"member": "Cu", "r²SCAN": 0.05, "PBEsol": 0.15, "RPBE": 0.15}, {"member": "Rh", "r²SCAN": -0.2, "PBEsol": -0.17, "RPBE": -0.17}], "agreement": {"margin": 0.05, "PBEsol against r²SCAN": {"on_each_member's_sign": {"agree": 1, "disagree": 0, "too_close_to_tell": 1}, "on_each_pair's_order": {"agree": 1, "disagree": 0}, "mean_difference": 0.065, "mean_absolute_difference_as_percent_of_the_mean_size": 52.0, "mean_absolute_difference_in_changes_between_members_as_percent_of_their_mean_size": 28.0}, "RPBE against r²SCAN": {"on_each_member's_sign": {"agree": 1, "disagree": 0, "too_close_to_tell": 1}, "on_each_pair's_order": {"agree": 1, "disagree": 0}, "mean_difference": 0.065, "mean_absolute_difference_as_percent_of_the_mean_size": 52.0, "mean_absolute_difference_in_changes_between_members_as_percent_of_their_mean_size": 28.0}}}]}